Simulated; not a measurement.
{"series": "Local modes of Si_Hf–Ta_Hf in monoclinic HfO₂, by charge", "what_changes": "the charge", "about": "These values are gathered from the members' own records, and the series may have further members that aren't given here. A pair of members is compared in the methods that have both. The methods disagree on it if two put it in opposite orders, each by more than any stated margin, and it's otherwise too close to tell if one is within that margin. Signs are counted likewise. A percentage is null where the mean size is within the margin. Agreement between methods doesn't show that they're right.", "quantities": [{"quantity": "the harmonic wavenumber of the highest local vibrational mode of the defect's light atoms and their neighbours, in cm⁻¹", "methods_and_checks": ["Plane-wave PAW DFT in VASP, by finite displacements, in cells of 64 to 224 sites. Each method relaxes the defect itself, on one fixed lattice. A mode counts as local only outside the host's phonon bands, so a defect with none may still vibrate faster than one whose mode lies in a gap between them. Another method's value is for the mode that is highest in r²SCAN, though it may not be that method's own highest. It's r²SCAN's value times their ratio, which may be from a smaller cell or fewer k-points. A small v is a vacancy. For modes of heavier atoms, r²SCAN passed a check against 45 measured lines in semiconductors, with none in an oxide. It found no mode for one. Its harmonic values of the rest were 2.0% off on average and 9% at worst, and its changes between defects in one host were 8% off, with the right sign in 269 of the 270 that were over 3%. HSE06 was about 2% off, and PBEsol and RPBE 3 to 4% too low."], "members": [{"member": "0", "note": "In r²SCAN it lies 6% above the host's phonon bands. The light atom with the largest share is Si (15%), which is nearest to O at 1.67 Å and O at 1.67 Å.", "r²SCAN": 870.0, "HSE06": 877.0, "PBEsol": 819.0, "RPBE": 834.0}, {"member": "+1", "note": "In r²SCAN it lies 15% above the host's phonon bands. The light atom with the largest share is Si (18%), which is nearest to O at 1.64 Å and O at 1.66 Å.", "r²SCAN": 947.0, "HSE06": 947.0, "PBEsol": 914.0, "RPBE": 928.0}], "agreement": {"margin": 10.0, "all methods": {"on_each_member's_sign": {"agree": 2, "disagree": 0}, "on_each_pair's_order": {"agree": 1, "disagree": 0}}, "HSE06 against r²SCAN": {"on_each_member's_sign": {"agree": 2, "disagree": 0}, "on_each_pair's_order": {"agree": 1, "disagree": 0}, "mean_difference": 3.5, "mean_absolute_difference_as_percent_of_the_mean_size": 0.4, "mean_absolute_difference_in_changes_between_members_as_percent_of_their_mean_size": 9.1}, "PBEsol against r²SCAN": {"on_each_member's_sign": {"agree": 2, "disagree": 0}, "on_each_pair's_order": {"agree": 1, "disagree": 0}, "mean_difference": -42.0, "mean_absolute_difference_as_percent_of_the_mean_size": 4.6, "mean_absolute_difference_in_changes_between_members_as_percent_of_their_mean_size": 23.4}, "RPBE against r²SCAN": {"on_each_member's_sign": {"agree": 2, "disagree": 0}, "on_each_pair's_order": {"agree": 1, "disagree": 0}, "mean_difference": -27.5, "mean_absolute_difference_as_percent_of_the_mean_size": 3.0, "mean_absolute_difference_in_changes_between_members_as_percent_of_their_mean_size": 22.1}}}]}